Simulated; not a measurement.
{"subject": "Segregation of S to the (11-22)[1-100] symmetric tilt boundary of Ru (hcp)", "series": ["Guests at the (11-22)[1-100] symmetric tilt boundary of Ru (hcp), in which the guest changes", "S at the grain boundaries of Ru (hcp), in which the boundary changes", "S at the (11-22)[1-100] symmetric tilt boundary of hcp metals, in which the host changes"], "method": "Plane-wave PAW r²SCAN in our DFT code, at a cutoff of 450 eV, with no spin–orbit coupling, zero-point energy or entropy. The periodic cell has 176 sites and one guest for every 0.95 nm² of the boundary, 10.1 Å from its images. Its size is fixed, and its second boundary, whose atoms are held, is 12.7 Å away. The learned potential PET-MAD proposed forms at the boundary from 46 starts. r²SCAN relaxed 5 of those forms, mostly the likeliest to be lowest. The perfect crystal, in a cell of 96 sites, was searched likewise. The starts had the guest both on sites and in holes, and an atom that it replaces goes to the perfect crystal. A guest beside a vacancy wasn't tried, and a large one may lie lower there. Relaxations ran to 0.015 eV/Å, looser than the program's default, on 4 k-points with a Gaussian smearing of 0.25 eV. Each energy is a single point on 25 k-points, at a smearing of 0.15 eV, with a search for lower electronic states, extrapolated to no smearing. In those the program solves a few k-points and interpolates to the rest, which isn't its default, and the search's trials take a coarser mesh. The other cells' meshes are about as dense. The other methods are such single points on r²SCAN's lowest structures, scaled to their own volume of Ru: PBEsol (360 eV, lengths × 0.9954) and RPBE (360 eV, lengths × 1.0116). Neighbours are an element's atoms up to 1.25 times as far as its nearest. A segregation energy is a form's energy less that of the guest's lowest form in the perfect crystal, so a negative one means that the boundary binds it. Whether the guest would dissolve or precipitate isn't tested.", "known_errors": "In our tests on 14 cases in metals, twice the area moved the lowest segregation energy by 0.04 eV on average (6% of the mean size, and at most 0.20 eV), and the change in the work of separation by 0.05 eV on average (5% of the mean size, and at most 0.39 eV). Harder searches on other potentials found a form over 0.05 eV lower, in the bulk or at the boundary, in none of 40 random cases, and on the faces in 1 of 40.", "lab_check": "This sort missed its lab check, of segregation energies in metals. Differences between guests' enthalpies in one metal were off by 0.43 eV, or 139% of their measured size. The median of three of our higher-energy boundaries stood for a polycrystal. Ours is the lowest site's energy at 0 K, while a measurement is made hot, and averages over many sites.", "clean_boundary": {"method": "r²SCAN", "crystal": "hcp", "disorientation_deg": 64.8, "energy_J_m2": 0.768, "excess_volume_A": 0.13, "work_of_separation_J_m2": 6.07, "roomiest_hole_radius_A": 2.03, "roomiest_hole_radius_in_the_bulk_A": 1.89, "repeat_in_coincidence_cells": 1, "found_by": "A search of 2,347 trials on interatomic potentials, ranked by the learned PET-MAD, varied the grains' slide, the boundary's number of atoms and its repeat, at the crystal's composition. r²SCAN relaxed the lowest candidates, and this is the lowest of those that ended soundly, or the simplest that ties with it."}, "in_the_perfect_crystal": [{"form": "in place of Ru", "r²SCAN": {"site_without_the_guest": {"neighbours": "12 Ru at a mean 2.67 Å", "Voronoi_volume_A3": 13.5}, "guest_off_that_site_A": 0.47, "guest_to_neighbours_A": {"Ru": [2.36, 2.37, 2.53, 2.53, 2.54, 2.54, 2.8, 2.81]}, "guest_Voronoi_volume_A3": 13.7, "largest_move_of_the_host_A": 0.06, "guest_Bader_charge_e": -0.56}}], "at_the_boundary": [{"form": "in place of Ru, 1.2 Å from the plane", "such_places_per_nm2": 16.92, "r²SCAN": {"site_without_the_guest": {"neighbours": "11 Ru at a mean 2.66 Å", "Voronoi_volume_A3": 13.8}, "guest_off_that_site_A": 0.49, "guest_to_neighbours_A": {"Ru": [2.33, 2.35, 2.41, 2.43, 2.53, 2.82, 2.83, 2.87, 2.91]}, "guest_Voronoi_volume_A3": 13.8, "largest_move_of_the_host_A": 0.12, "guest_Bader_charge_e": -0.57, "segregation_energy_eV": -0.89}}, {"form": "interstitial, on the plane", "such_places_per_nm2": 8.46, "r²SCAN": {"nearest_site_of_the_clean_cell_A": 1.94, "guest_to_neighbours_A": {"Ru": [2.17, 2.19, 2.19, 2.22, 2.24, 2.24, 2.64, 2.64]}, "guest_Voronoi_volume_A3": 10.0, "largest_move_of_the_host_A": 0.32, "guest_Bader_charge_e": -0.61, "segregation_energy_eV": -0.65}}, {"form": "in place of Ru, on the plane (the roomiest site)", "such_places_per_nm2": 8.46, "r²SCAN": {"site_without_the_guest": {"neighbours": "12 Ru at a mean 2.71 Å", "Voronoi_volume_A3": 14.2}, "guest_off_that_site_A": 0.52, "guest_to_neighbours_A": {"Ru": [2.4, 2.4, 2.46, 2.54, 2.57, 2.59, 2.84, 2.86]}, "guest_Voronoi_volume_A3": 14.4, "largest_move_of_the_host_A": 0.08, "guest_Bader_charge_e": -0.57, "segregation_energy_eV": -0.36}}, {"form": "in place of Ru, 3.5 Å from the plane (the tightest site)", "such_places_per_nm2": 16.92, "r²SCAN": {"site_without_the_guest": {"neighbours": "12 Ru at a mean 2.67 Å", "Voronoi_volume_A3": 13.4}, "guest_off_that_site_A": 0.49, "guest_to_neighbours_A": {"Ru": [2.33, 2.36, 2.48, 2.53, 2.55, 2.63, 2.73]}, "guest_Voronoi_volume_A3": 13.6, "largest_move_of_the_host_A": 0.07, "guest_Bader_charge_e": -0.57, "segregation_energy_eV": -0.24}}, {"form": "in place of Ru, 2.3 Å from the plane", "such_places_per_nm2": 16.92, "r²SCAN": {"site_without_the_guest": {"neighbours": "12 Ru at a mean 2.68 Å", "Voronoi_volume_A3": 13.6}, "guest_off_that_site_A": 0.58, "guest_to_neighbours_A": {"Ru": [2.29, 2.36, 2.47, 2.48, 2.59, 2.6, 2.67]}, "guest_Voronoi_volume_A3": 13.8, "largest_move_of_the_host_A": 0.13, "guest_Bader_charge_e": -0.56, "segregation_energy_eV": -0.18}}], "lowest_form": {"segregation_energy_eV": {"r²SCAN": -0.89, "PBEsol": -0.87, "RPBE": -0.82}, "agreement": "The methods agree on the sign. In r²SCAN, PBEsol and RPBE the boundary binds the guest. They span 0.07 eV, or 8% of the largest.", "second_code": "On the same structures and the relaxations' k-points, VASP's r²SCAN differs from our DFT code's by +0.000 eV, or 0.0% of the value."}, "cohesion": {"method": "The cell is parted at the weakest cut that was found for the clean boundary (others may be as weak) by 13 Å of vacuum, with a dipole correction, and relaxed. The change in the work of separation is the guest's energy on the faces less that in its lowest form at the boundary (Rice and Wang's measure), so a positive one strengthens it and a negative one embrittles it. This is ideal brittle parting, with no plasticity, and it matters only as far as the guest gathers there. r²SCAN relaxed 4 of the potential's forms on the faces.", "lab_check": "This sort passed its lab check, of the sign of a guest's effect on cohesion in metals. Most of those measurements are loose, and the size of the change is unchecked.", "doubts": ["Some of these results are doubtful; see the notes after them."], "with_the_guest_in_its_lowest_form_on_or_just_under_either_face": {"form": "added, 0.9 Å beyond the outermost plane of a face", "r²SCAN": {"guest_to_neighbours_A": {"Ru": [2.4, 2.4, 2.42, 2.43, 2.87]}, "largest_move_of_the_host_A": 0.09, "guest_Bader_charge_e": -0.59, "change_in_work_function_eV": 0.04, "segregation_energy_eV": -4.95}, "change_in_work_of_separation_eV_per_guest": {"r²SCAN": -4.07, "PBEsol": -3.95, "RPBE": -3.81}, "at_this_coverage": {"r²SCAN": {"J_m2": -0.69, "percent_of_the_clean_work": -11.4}}, "agreement": "The methods agree on the sign. In r²SCAN, PBEsol and RPBE it lowers the work of separation of the boundary. They span 0.26 eV, or 6% of the largest."}, "with_the_guest_left_where_that_cut_finds_it": {"form": "1.3 Å beyond the outermost plane of a face, with one Ru site left empty on the other face", "r²SCAN": {"site_without_the_guest": {"neighbours": "7 Ru at a mean 2.61 Å"}, "guest_to_neighbours_A": {"Ru": [2.3, 2.3, 2.35]}, "largest_move_of_the_host_A": 0.13, "guest_Bader_charge_e": -0.53, "change_in_work_function_eV": 0.15, "segregation_energy_eV": -4.21}, "change_in_work_of_separation_eV_per_guest": {"r²SCAN": -3.32, "PBEsol": -3.03, "RPBE": -3.16}, "at_this_coverage": {"r²SCAN": {"J_m2": -0.56, "percent_of_the_clean_work": -9.3}}, "agreement": "The methods agree on the sign. In r²SCAN, PBEsol and RPBE it lowers the work of this parting, which isn't the easiest. They span 0.29 eV, or 9% of the largest."}, "notes_on_the_results": {"doubts": ["In r²SCAN, on the faces, the cell without the guest is magnetic, which may be an artefact."]}}, "structure": {"about": "The lowest form at the boundary, relaxed in r²SCAN, in Å, from the guest outwards. The boundary is normal to z.", "cell": [[9.367, 5.048, 0.0], [0.0, 10.095, 0.0], [0.0, 0.0, 25.381]], "atoms": "S 0.00 0.00 0.00; Ru -1.01 -2.10 -0.05; Ru 1.41 -1.39 1.26; Ru -0.18 0.47 2.36; Ru 2.15 -0.25 -1.09; Ru -0.19 -1.00 -2.32; Ru -2.58 -0.25 -1.11; Ru 2.22 1.21 1.28; Ru 1.33 2.30 -1.09; Ru -0.98 1.56 -2.25; Ru -2.56 1.20 1.26; Ru -1.02 3.00 -0.04; Ru 1.35 -2.81 -1.09; Ru -1.00 -2.06 2.48; Ru 1.36 0.83 -3.39; Ru -3.34 -1.33 1.23; Ru -1.00 2.99 2.47; Ru 1.35 3.70 1.22; Ru 2.17 -0.25 3.56; Ru -3.34 2.27 -1.09; Ru 3.69 -2.08 -0.02; Ru -0.99 -3.52 -2.28; Ru 2.14 -1.70 -3.40; Ru -2.53 -0.25 3.55; Ru 1.34 2.26 3.55; Ru -3.34 -2.78 -1.09; Ru 4.50 0.45 -0.02; Ru -2.54 -1.70 -3.40; Ru 3.69 1.54 -2.28; Ru -0.19 -4.61 -0.02; Ru -0.20 4.06 -2.27; Ru -0.99 0.09 -4.57; Ru 1.35 -2.78 3.56; Ru 3.70 2.98 -0.02; Ru -2.53 -3.87 1.24; Ru -0.19 -0.96 4.70; Ru -3.32 0.83 -3.41; Ru 3.70 -2.07 2.49; Ru -0.97 1.54 4.69; Ru 4.47 -0.98 -2.27; Ru -0.20 -2.43 -4.54; Ru 4.51 0.47 2.49; Ru -0.18 -4.59 2.48; Ru 2.13 3.35 -3.39; Ru -0.21 2.61 -4.55; Ru 2.15 4.77 -1.10; Ru 3.71 2.99 2.48; Ru -3.33 2.28 3.57; Ru -2.54 3.34 -3.40; Ru 1.36 -4.22 -3.40; Ru -3.33 -2.78 3.56; Ru 3.70 0.09 -4.55; Ru 1.36 -0.62 -5.68; Ru -0.98 -3.49 4.73; Ru -2.52 -5.31 -1.09; Ru 1.36 0.83 5.85; Ru 3.70 1.55 4.74; Ru -0.19 4.07 4.73; Ru 2.16 4.79 3.56; Ru 2.14 1.90 -5.68; Ru -3.33 -4.23 -3.39; Ru 2.14 -1.69 5.86; Ru 4.51 4.07 -2.27; Ru -2.54 1.90 -5.68; Ru -2.54 -1.69 5.85; Ru 4.49 -0.97 4.74; Ru -3.33 -0.62 -5.68; Ru 2.17 6.21 1.24; Ru -3.31 0.83 5.85; Ru -0.98 -4.96 -4.56; Ru 2.14 -3.15 -5.68; Ru 4.48 -2.44 -4.56; Ru -2.52 -5.30 3.55; Ru 4.48 2.61 -4.56; Ru -0.20 1.16 -6.84; Ru -2.54 -3.14 -5.68; Ru -0.98 -1.36 -6.84; Ru -0.98 0.09 7.00; Ru 2.14 3.35 5.85; Ru 4.49 5.51 -0.02; Ru -2.53 3.35 5.85; Ru -3.36 -6.38 1.24; Ru 1.36 4.42 -5.67; Ru 1.36 -4.22 5.85; Ru -0.19 -2.43 7.01; Ru -0.20 2.61 7.01; Ru 4.51 5.51 2.48; Ru 4.50 4.08 4.74; Ru 3.70 5.13 -4.55; Ru -0.98 3.69 -6.84; Ru -0.20 -3.88 -6.84; Ru 3.70 -1.36 -6.84; Ru 3.70 6.60 -2.28; Ru 3.71 0.09 7.01; Ru -3.32 -4.22 5.85; Ru 2.14 0.44 -7.96; Ru 4.48 1.16 -6.84; Ru 1.36 -0.62 8.13; Ru 1.36 -2.08 -7.96; Ru -2.54 0.44 -7.96; Ru 1.36 2.97 -7.96; Ru 3.70 3.69 -6.84; Ru 2.15 1.90 8.13; Ru -0.98 -4.96 7.01; Ru 4.49 -2.43 7.01; Ru -3.33 -5.67 -5.68; Ru -2.54 1.90 8.13; Ru 4.49 2.62 7.01; Ru -3.32 -0.62 8.13; Ru -3.33 -2.08 -7.96; Ru 3.70 6.60 4.74; Ru 2.15 -3.15 8.13; Ru -2.54 -3.14 8.13; Ru -3.33 2.97 -7.96; Ru -0.18 -0.28 -9.14; Ru 1.36 4.43 8.13; Ru -0.20 1.17 9.29; Ru -0.98 -1.36 9.29; Ru 3.70 5.14 7.01; Ru -1.00 2.24 -9.14; Ru -2.54 -4.60 -7.96; Ru -1.00 -2.80 -9.14; Ru 2.14 5.49 -7.96; Ru -0.98 3.69 9.29; Ru -0.20 -3.88 9.29; Ru 3.71 -1.36 9.29; Ru 3.69 2.24 -9.14; Ru 4.50 -0.28 -9.14; Ru 3.68 -2.81 -9.14; Ru 4.48 6.21 -6.84; Ru -0.18 4.77 -9.14; Ru 4.49 1.16 9.30; Ru 1.35 1.53 -10.21; Ru -3.32 -5.67 8.13; Ru 2.15 -0.99 -10.21; Ru -2.53 -0.99 -10.21; Ru 2.15 0.44 10.41; Ru 3.71 3.69 9.29; Ru 1.36 -2.08 10.41; Ru -2.53 0.44 10.41; Ru -3.34 1.53 -10.21; Ru 1.35 -3.51 -10.21; Ru 1.36 2.97 10.41; Ru -3.32 -2.08 10.41; Ru 2.15 4.06 -10.21; Ru 4.50 4.77 -9.14; Ru -3.34 -3.51 -10.21; Ru -3.32 2.97 10.41; Ru -1.00 0.80 -11.46; Ru -0.18 -1.72 -11.46; Ru -0.18 -0.28 11.59; Ru -2.53 -4.60 10.41; Ru -1.00 2.24 11.59; Ru -0.18 3.33 -11.46; Ru 2.15 5.49 10.41; Ru -1.00 -2.80 11.59; Ru 4.49 6.21 9.30; Ru 3.68 0.80 -11.46; Ru -2.53 -6.04 -10.21; Ru -1.00 -4.25 -11.46; Ru 3.68 2.25 11.59; Ru 4.50 -1.72 -11.46; Ru 4.50 -0.28 11.59; Ru 3.68 -2.80 11.59; Ru -0.18 4.77 11.59; Ru 4.50 3.33 -11.46; Ru 1.35 1.53 12.67; Ru 2.15 -0.99 12.67; Ru -2.53 -0.99 12.67; Ru -3.34 1.53 12.67; Ru 1.35 -3.51 12.67; Ru 4.50 4.77 11.59; Ru 3.68 5.85 -11.46; Ru 2.15 4.06 12.67; Ru -3.34 -3.51 12.67; Ru -2.53 -6.04 12.67"}, "run_times": ["relaxations with the learned potential PET-MAD, which propose the guest's sites, 3 runs (96 to 176 atoms): 98 to 321 s each on 16 vCPUs (AMD EPYC).", "r²SCAN relaxation in our DFT code, 4 runs (96 to 176 atoms): 79 to 292 s each on 8 vCPUs (AMD EPYC).", "r²SCAN single point, with a search for lower electronic states, in our DFT code, 2 runs (96 atoms): 659 to 876 s each on 8 vCPUs (AMD EPYC).", "PBEsol stresses of the perfect crystal, for its lattice, in our DFT code (2 atoms): 13 s on 16 vCPUs (AMD EPYC).", "PBEsol single point, with a search for lower electronic states, in our DFT code, 2 runs (96 atoms): 295 to 444 s each on 8 vCPUs (AMD EPYC).", "RPBE stresses of the perfect crystal, for its lattice, in our DFT code (2 atoms): 13 s on 16 vCPUs (AMD EPYC).", "RPBE single point, with a search for lower electronic states, in our DFT code, 2 runs (96 atoms): 255 to 619 s each on 8 vCPUs (AMD EPYC).", "r²SCAN relaxation in our DFT code, 6 runs (176 to 177 atoms): 201 to 444 s each on 16 vCPUs (AMD EPYC, Intel Xeon).", "r²SCAN single point, with a search for lower electronic states, in our DFT code, 2 runs (176 atoms): 58 to 324 s each on one H200.", "r²SCAN single point, with a search for lower electronic states, in our DFT code, 5 runs (176 to 177 atoms): 1,510 to 4,947 s each on 16 vCPUs (AMD EPYC, Intel Xeon).", "PBEsol single point, with a search for lower electronic states, in our DFT code, 3 runs (176 to 177 atoms): 27 to 38 s each on one H100.", "PBEsol single point, with a search for lower electronic states, in our DFT code, 2 runs (176 atoms): 25 to 26 s each on one H200.", "RPBE single point, with a search for lower electronic states, in our DFT code, 3 runs (176 to 177 atoms): 32 to 43 s each on one H100.", "RPBE single point, with a search for lower electronic states, in our DFT code, 2 runs (176 atoms): 29 to 32 s each on one H200.", "r²SCAN relaxation in our DFT code, in which at least one calculation stopped for want of memory: 288 s on 16 vCPUs (AMD EPYC).", "r²SCAN relaxation in our DFT code (176 atoms): 170 s on one H200.", "r²SCAN relaxation in our DFT code, 5 runs (176 to 177 atoms): 86 to 206 s each on one H100.", "r²SCAN single point, with a search for lower electronic states, in our DFT code, 3 runs (176 to 177 atoms): 109 to 124 s each on one H100."]}